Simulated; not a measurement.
{"property": "local vibrational modes of a defect", "host": "zinc-blende GaAs", "formula": "GaAs", "defect": "an interstitial H", "symbol": "H_i", "charge": "-1", "space_group_of_the_host": "F-43m", "series": ["Local modes of an interstitial atom in zinc-blende GaAs", "Local modes of H_i in zinc-blende GaAs, by charge", "Local modes of H_i(-1) across hosts"], "method": "Every value is calculated by DFT, and not measured, in the plane-wave PAW program VASP 6.6.1, and is in the meta-GGA r²SCAN unless it's under another method's name. The cell has 64 sites, on the lattice of r²SCAN in our DFT code, with a shifted 2×2×2 k-mesh, a cutoff of 500 eV and the PAW files As_GW, Ga_d_GW and H_GW. Its charge has a uniform background, and its forces no correction for that. Each run began with a rough one in PBEsol, from neutral atoms, whose mismatch in charge can set off a BRMIX warning there. The form and spin that it starts from were the lowest at this charge in HSE06, in a search of many sites, shapes and spins in our DFT code, on an earlier build, in which this charge is stable for some Fermi levels. That leaves out states whose carrier spreads into the host's bands. Such a search misses a lower form in about 4% of cases. r²SCAN relaxed that start, and moved the light atom (H#1) by ±0.02 Å along three axes. The other force constants began as the perfect supercell's in r²SCAN, with guessed springs for new bonds. Those that a local mode needs were then calculated, by further moves along it, until at least 95% of it lay along calculated moves. That analysis is by our own code. To compare methods, r²SCAN, the screened hybrid HSE06 and the GGAs PBEsol and RPBE were each set to relax the defect in a cell of 64 sites with one k-point, and to move it there along the highest of those modes, up to three (only the highest of a degenerate set), allowing for a small change in their shape. All keep that one lattice. Each method's own would change its values. A stretch's anharmonic levels solve Schrödinger's equation on r²SCAN's curve along that mode alone. That leaves out its coupling to bends, rotation and the neighbours' own motion, which matters most for H between two atoms or in a strong hydrogen bond. There is no dispersion term, spin–orbit coupling, temperature or zero-point expansion of the lattice.", "lab_check": "For modes of H, r²SCAN passed a check against 43 measured lines, mostly stretches, in Si, Ge, III–V and II–VI compounds and oxides. Taking the anharmonic fundamental where one is given, it was 3.3% off on average and 12% at worst, and its changes between defects in one host were 15% off, with the right sign in all 61 that were over 3%. Ten of those stretches have only a harmonic value, which was 5% too high on average. With the same anharmonic shifts, HSE06 was about 4% off (mostly too high), PBEsol 6% (mostly too low) and RPBE 3%. Over both H and heavier atoms, 45 isotope shifts were 4.6% off. Most of the measured lines were read in abstracts, reviews and tables, and no mode in a gap of the host's bands was among them.", "known_error": "No larger cell was tried in this host. In silicon, a cell of this size with this k-mesh mostly gave wavenumbers up to 3% lower than one of 216 sites, and another structure for H beside Pt or Ag. Harder PAW files at 950 eV changed 115 defects' modes by 0.5% on average and 7% at most. Moving every atom changed three defects' by at most 0.2%. A mode near a band's edge can count as local in one cell and not in another, and one can be missed if it's weakly localised, above all in a gap, or if it lies mostly on a displaced neighbour. Under 1,000 cm⁻¹ HSE06's values, which come from its forces, are now and then rough. ", "definitions": "A local mode here lies outside the perfect crystal's phonon bands (over 1% above their top, or in a gap and 2.5% clear of them), and has at least 30% of its kinetic energy on the light atoms and their neighbours. The defect's other atoms may have modes of their own, which are given apart, and only where they were calculated and lie over 2% above the bands. The point group is that of the atoms within about 3 Å of the defect, to 0.05 Å. Modes that it makes degenerate are given as one, at their mean, since the cell's shape and its k-points can split them, and can lower the point group too. Wavenumbers are harmonic unless they're called anharmonic, and are for each element's commonest isotope. Whether a mode shows in infrared absorption or Raman scattering isn't calculated. A light atom's force constants and own wavenumbers are with every other atom held, along its three principal axes, and aren't lines of a spectrum. Its quartiles are those of the wavenumbers among which its kinetic energy along that axis is shared once all atoms move. Inside the host's bands these are rough, since they rest mostly on the perfect crystal's force constants, and are no sharp lines. A small v is a vacancy.", "structure_in_r²SCAN": {"shape": "One H lies between the sites, with 1 Ga at 1.66 Å.", "point_group": "C3v", "atoms_Å": {"H#1": "0.000 0.000 0.000", "Ga#2": "-0.957 0.957 -0.956"}, "largest_force_left_eV/Å": 0.005}, "electrons_in_r²SCAN": {"net_spin_μB": 0, "least_gap_within_one_spin_at_the_k_point_eV": 1.57, "energies_of_other_net_spins_above_it_unrelaxed_with_64_sites_and_one_k_point_eV": {"2 μB": 1.65}}, "top_of_the_host's_phonon_bands_in_r²SCAN": "285 cm⁻¹, from the force constants of a perfect cell of 216 sites. Those lack the long-range field of the longest longitudinal optical waves, which may lie higher, or in a gap. Without that field a gap among the optical bands can also close, and a mode in it then isn't listed.", "local_modes": [{"r²SCAN_wavenumber_cm⁻¹": 1512, "degeneracy": 1, "lies": "430% above the host's phonon bands", "motion": "It mainly stretches Ga#2–H#1.", "shares_of_its_kinetic_energy": {"H#1": 0.99}, "moves_for_a_longest_of_1": {"H#1": "0.58 -0.58 0.58"}, "changes_of_bonds_with_those_moves": {"H#1–Ga#2": 1.01}, "direction_of_H#1's_move": "0° from a ⟨111⟩ direction", "isotopes_in_r²SCAN": [{"change": "D in place of H at H#1", "wavenumber_cm⁻¹": 1075, "shift_cm⁻¹": -437.8, "ratio_of_H's_to_D's": 1.407}], "anharmonic_in_r²SCAN": {"fundamental_cm⁻¹": 1456, "change_from_the_harmonic_%": -3.8, "first_overtone_cm⁻¹": 2856, "fundamental_with_D_cm⁻¹": 1046, "ratio_of_H's_to_D's": 1.392, "change_in_Ga#2–H#1_in_Å_and_energy_in_eV": ["-0.381 1.169", "-0.191 0.207", "0.000 0.000", "0.191 0.117", "0.381 0.367", "0.572 0.668"], "notes": ["Of the terms that are left out, the neighbours' giving way to its mean pull would by itself lower it by roughly 2%."]}, "by_method_with_64_sites_and_one_k_point_cm⁻¹": {"r²SCAN": 1493, "HSE06": 1455, "PBEsol": 1380, "RPBE": 1405}, "methods'_range_as_%_of_their_mean": 7.8}, {"r²SCAN_wavenumber_cm⁻¹": 757, "degeneracy": 2, "split_in_this_cell_into_cm⁻¹": [757, 757], "lies": "165% above the host's phonon bands", "motion": "H#1 moves across its bond to Ga#2: a bend, or wag.", "shares_of_its_kinetic_energy": {"H#1": 0.99}, "isotopes_in_r²SCAN": [{"change": "D in place of H at H#1", "wavenumber_cm⁻¹": 539, "shift_cm⁻¹": -218.4, "ratio_of_H's_to_D's": 1.406}], "by_method_with_64_sites_and_one_k_point_cm⁻¹": {"r²SCAN": 757, "HSE06": 785, "PBEsol": 714, "RPBE": 736}, "methods'_range_as_%_of_their_mean": 9.5}], "light_atoms_in_r²SCAN": [{"atom": "H#1", "neighbours_Å": {"Ga#2": 1.657}, "principal_axes": [{"axis": "-0.58 0.58 -0.58", "force_constant_eV/Å²": 8.4, "own_wavenumber_cm⁻¹": 1506, "quartiles_cm⁻¹": [1510, 1510, 1510]}, {"axis": "-0.49 0.33 0.81", "force_constant_eV/Å²": 2.11, "own_wavenumber_cm⁻¹": 754, "quartiles_cm⁻¹": [760, 760, 760]}, {"axis": "0.66 0.75 0.09", "force_constant_eV/Å²": 2.1, "own_wavenumber_cm⁻¹": 753, "quartiles_cm⁻¹": [760, 760, 760]}], "harmonic_zero_point_energy_saved_by_D_meV": 54}], "bonds_by_method_with_64_sites_and_one_k_point_Å": {"H#1–Ga#2": {"r²SCAN": 1.653, "HSE06": 1.666, "PBEsol": 1.676, "RPBE": 1.671}}, "host_crystal": {"primitive_cell_Å": ["2.8340 -2.8341 0.0000", "-2.8340 0.0000 -2.8340", "2.8340 2.8341 0.0000"], "supercell_matrices": {"64 sites": [[2, 4, 2], [2, 0, 2], [2, 0, -2]]}}, "run_times": ["r²SCAN relaxation, force constants and local modes, in VASP, in the small cell, on a 2×2×2 k-mesh (65 atoms): 4,508 s on 32 vCPUs (AMD EPYC).", "r²SCAN relaxation and displacements, in VASP, in the small cell (65 atoms): 765 s on 16 vCPUs (AMD EPYC).", "HSE06 relaxation and displacements, in VASP, in the small cell (65 atoms): 1,547 s on 32 vCPUs (AMD EPYC).", "PBEsol relaxation and displacements, in VASP, in the small cell (65 atoms): 430 s on 16 vCPUs (AMD EPYC).", "RPBE relaxation and displacements, in VASP, in the small cell (65 atoms): 655 s on 16 vCPUs (AMD EPYC).", "r²SCAN single point at another spin, in VASP, in the small cell (65 atoms): 142 s on 32 vCPUs (AMD EPYC)."]}